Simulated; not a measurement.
{"film": "amorphous In–Ga oxide (In:Ga = 1:2)", "defect": "one added O", "series": "Added O atoms in amorphous In–Ga oxide (In:Ga = 1:2), from site to site", "method": "Plane-wave PAW DFT in our DFT code, at the one k-point (¼, ¼, ¼) and at the film's own fixed lattice. r²SCAN found the structures, with the middle of a smooth cutoff at 330 eV in the searches and then at 540 eV. HSE06, DD-PBE0 and HISS are single points at those structures, at 510 eV. DD-PBE0 has 1/ε∞ = 0.284 of exact exchange, by the film's calculated ε∞, and HISS is a double range-separated hybrid. An even number of electrons was relaxed without spin, and then tested for a lower magnetic state in r²SCAN, but in the hybrids only at a peroxide's saddles with a narrow gap. \"HSE06, relaxed\" is no single point, but has each structure converged again in HSE06. At each charge DFT relaxed starting structures about the site. Where a first round of those gave a form of the wanted sort, with an even number of electrons, a learned potential proposed more. The lowest form of that sort was taken, which needn't be the lowest in the cell. Where hops were searched, it then settled, step by step, into any lower minimum that it reaches with its charge kept, either over less than 0.2 eV or, if that minimum is no hop away, by a way no higher than its lowest hop. The film wasn't annealed about it. At −2 the added O is an oxide ion like the rest, and is taken to be the one that is left over when all O are matched to the perfect film's sites by the least movement. At 0 two O are bonded, as a peroxide. The first starts lay within about 3.5 Å of the chosen O, and were followed wherever they relaxed to. The charge −1, which has one hole within 4.2 Å of the added O, was searched from their forms. A single hole counts as trapped if two atoms have at least 0.45 of its spin in r²SCAN, by Hirshfeld's moments. r²SCAN tends to spread a hole, and to distort the film too little about it. It may find none where a hybrid would, and the hybrids' single points may bind one too weakly. That, or a missed form, would make the correlation energy U too low. So a hole was also relaxed in HSE06 directly, with the metals pushed back from one O near the defect, and the spin set there. It began from r²SCAN's lowest minimum, or from the form with no hole, and r²SCAN's starts may include its result. In \"HSE06, relaxed\", levels and comparisons between sites take the lower of the two forms, unless that hole went over 4.2 Å away. Where it's over 0.1 eV the lower, those comparisons leave out the other methods' values that involve this charge, as a film's means always do. They leave out those values in every method where HSE06's hole didn't stay at the defect, and r²SCAN's lies over 0.2 eV above one that spread or went elsewhere. A hop moves the defect by over 1.5 Å, or changes which anions are bonded to each other. It keeps its charge all the way, and in r²SCAN has a barrier back of at least 0.15 eV. Ways on which the charge leaves for a band weren't aimed at, and don't count. An oxide ion often moves by pushing on the next, so any O within 3 Å of it may make that move. But where the spare's own place moves no more than 1.5 Å, it's called a rearrangement, and isn't ranked among the ion's hops. A peroxide's paths were searched without spin, so a lower one on which its two holes part would be missed. A hop's barrier is r²SCAN's highest saddle over the start, with no zero-point energy or correction for images. Where it has several, those within 0.1 eV of that one were tested too, and some lower ones, as where its prefactor is large. So was every saddle at which a peroxide's bond is over 1.6 Å long, or shared with a third O, as the hybrids raise those. Its rate adds the waiting time over any of them that lengthens the wait by a quarter or more in some method. An untested one may still be the slowest. A rate is along that one way, and counts no time in any minimum but the start. A hop's end may fall further. A single hop may be undone, so these aren't the activation energies of diffusion. Climbing-image nudged elastic bands (NEBs) ran towards the likeliest neighbouring minima. A saddle was sought at each hump, and any that converged was relaxed down both sides, until saddles, or NEBs with no hump, joined the two ends, or a few rounds had run. The lowest hops found are given, with each sort of end in turn. Rates are from harmonic transition-state theory with quantum modes and no thermal expansion, times Skodje and Truhlar's tunnelling factor for a parabolic barrier. A prefactor is one saddle's rate divided by exp(−barrier/kT), so it includes the zero-point energy, which the barrier leaves out. Every method's rate has r²SCAN's prefactor, in which any other mode within 15 cm⁻¹ of zero counts as 15. The modes are the whole cell's, at the lower cutoff. Structures and charges are r²SCAN's. A way that was still unjoined after a few rounds of NEBs was dropped, unless those put it under every joined hop, in which case more were run. In, Ga and Zn count as bonded to O, F or N within 2.65, 2.35 and 2.5 Å, and to Cl within 0.35 more. Two anions are bonded within 2.1 Å, or 2.3 with Cl. A metal's count of O leaves out an added O₂. Its bond to O is broken or made if it passes that length by 0.15 Å on both sides.", "film's_making": "The film is modelled by 8 cubic, periodic and stoichiometric cells of 180 atoms, with no surface and no hydrogen of their own. A learned potential cooled each from a melt, at 10 K/ps from 1,900 to 700 K, at no pressure. r²SCAN relaxed the cells to zero pressure, though a cube keeps a shear stress of about 1 GPa, and aged them: it put a vacancy (neutral, and +2) or a proton at each O, or a hydride beside each metal atom, relaxed, undid that and relaxed again, and kept any form that was over 0.04 eV lower with no O–O or metal–metal bond. A wider search can still find lower ones. A sputtered or ALD film isn't made so, and its structure may differ.", "known_errors": "At 14 sites of seven such defects in two compositions, r²SCAN's search was repeated with about twice the starts and paths. Two, of F and Cl in an O's place, found lower starts and hadn't ended. Of the others' 14 lowest barriers, eight stayed within 0.05 eV, and six fell, by 3 to 23%, so a lower hop is often missed. Converged again in cells four times as large, in r²SCAN at the lower cutoff, 13 barriers moved by 0.06 eV (root mean square; 4% of their mean), and one of them by about 20%. Another, which moves 26 atoms, didn't converge there. At the same structures, 94 r²SCAN barriers, none of them O₂'s, differed in VASP by 0.05 eV (root mean square; 4% of their mean), and the oxide ion's by 9%. Against the RPA at the same structures, 131 barriers of F, Cl, N₂ and the oxide ion differed by 8% in r²SCAN, 4% in HSE06, 5% in DD-PBE0 and 14% in HISS (root mean squares, over their mean of 1.3 eV). But 31 of a peroxide were on average 5% under the RPA's in r²SCAN, and 28% over it in HSE06, 33% in DD-PBE0 and 55% in HISS. These defects' prefactors weren't tested, and nor was the harmonic approximation.", "lab_check": "We know of no measured barrier or rate that is surely this defect's, so these values are unchecked.", "cell": {"atoms": "In24 Ga48 O108", "side_Å": 13.18, "film's_density_g/cm³": 5.82}, "site": "cell 8, site 115, an O that was chosen at random, apart from its cell's others", "charges": [{"charge": "−2", "start": {"it_is": "an oxide ion", "its_anions": [{"atom": "O", "its_metals_(and_how_many_O_each_has)": "Ga at 1.94 Å (5 O), Ga at 1.95 Å (5 O), In at 2.08 Å (5 O)", "Bader_charge_e": -1.28}]}, "other_charges'_lowest_forms,_with_electrons_at_the_conduction_edge": {"0": {"away_Å": 2.5, "over_this_start,_with_that_move_but_no_barrier_eV": {"r²SCAN": 2.15, "HSE06": 2.38, "DD-PBE0": 3.24, "HISS": 3.05, "HSE06, relaxed": 2.41}}, "−1": {"away_Å": 0.0, "over_this_start,_with_that_move_but_no_barrier_eV": {"r²SCAN": 1.14, "HSE06": 1.52, "DD-PBE0": 1.96, "HISS": 1.95, "HSE06, relaxed": 1.52}}}, "search": "22 relaxations at neighbouring places, 19 NEBs and 20 saddles, some of which may be the same", "hops": [{"hop": "the spare oxide ion moves on", "found_by": "the search from cell 8, site 95, which reached this same start", "the_spare's_place_moves,_whichever_O_takes_it,_by_Å": 4.69, "saddles_on_the_way": 3, "film's_change": {"furthest_move": "O by 2.35 Å", "move_over_0.5_Å": "5 O and 2 Ga", "bonds_broken": "3 In–O and 4 Ga–O", "bonds_made": "3 In–O and 4 Ga–O"}, "saddle": {"its_unstable_mode_moves_most": "O", "moving_O's_metals": "Ga at 1.83 Å (5 O), In at 2.02 Å (6 O)", "atoms_within_3.5_Å_of_the_moving_O_xyz": "O 0.00 0.00 0.00; Ga 1.02 -0.73 -1.33; In -0.27 0.89 1.80; Ga -0.79 -2.21 1.09; O 0.34 -2.55 -0.49; Ga 0.92 2.29 -0.91; O 1.77 1.01 -1.92; O -0.28 -0.84 -2.69; O -0.89 -1.05 2.60; O 0.68 2.76 0.91; O -0.83 2.38 -1.60; O -2.82 -0.10 -1.39; O 1.76 0.78 2.48; O -2.42 1.15 1.70; In -1.56 0.82 -2.79; O 1.98 -2.07 1.70; Ga -3.34 0.51 0.31; O 2.65 -1.66 -1.50", "imaginary_wavenumber_cm⁻¹": 172}, "end": {"it_is": "an oxide ion", "its_anions": [{"atom": "O", "its_metals_(and_how_many_O_each_has)": "Ga at 1.90 Å (5 O), Ga at 1.91 Å (5 O), Ga at 1.99 Å (5 O)", "Bader_charge_e": -1.35}]}, "end_over_the_start_eV": {"r²SCAN": 0.57, "HSE06": 0.6, "DD-PBE0": 0.62, "HISS": 0.65, "HSE06, relaxed": 0.6}, "barrier_eV": {"r²SCAN": 0.95, "HSE06": 0.99, "DD-PBE0": 1.02, "HISS": 1.08, "HSE06, relaxed": 0.99}, "barrier's_range_across_methods": {"eV": 0.13, "percent_of_their_mean": 13}, "zero-point_change_eV": -0.05, "rates": {"100 °C": {"prefactor_THz": 120.0, "log10_of_the_rate_per_second": {"r²SCAN": 1.3, "HSE06": 0.7, "DD-PBE0": 0.3, "HISS": -0.5, "HSE06, relaxed": 0.8}, "range_in_decades": 1.8}, "250 °C": {"prefactor_THz": 110.0, "log10_of_the_rate_per_second": {"r²SCAN": 4.9, "HSE06": 4.5, "DD-PBE0": 4.2, "HISS": 3.6, "HSE06, relaxed": 4.5}, "range_in_decades": 1.3}, "400 °C": {"prefactor_THz": 99.0, "log10_of_the_rate_per_second": {"r²SCAN": 6.9, "HSE06": 6.6, "DD-PBE0": 6.3, "HISS": 5.9, "HSE06, relaxed": 6.6}, "range_in_decades": 1.0}}}, {"hop": "the spare oxide ion moves on", "the_spare's_place_moves,_whichever_O_takes_it,_by_Å": 1.89, "saddles_on_the_way": 3, "film's_change": {"furthest_move": "O by 1.89 Å", "move_over_0.5_Å": "5 O and 2 Ga", "bonds_broken": "2 In–O and 2 Ga–O", "bonds_made": "1 In–O and 5 Ga–O"}, "saddle": {"its_unstable_mode_moves_most": "O", "moving_O's_metals": "Ga at 1.91 Å (5 O), Ga at 1.92 Å (5 O), In at 2.60 Å (7 O)", "atoms_within_3.5_Å_of_the_moving_O_xyz": "O 0.00 0.00 0.00; Ga -0.84 -0.80 1.52; Ga 1.39 0.40 -1.26; Ga -0.26 -2.20 -0.98; O -1.83 -1.76 0.12; In 0.52 2.08 1.48; O 1.52 2.08 -0.42; O 1.50 -1.68 -1.48; O 0.34 -2.22 1.66; O -0.46 0.53 2.79; O 0.54 0.83 -2.88; O -2.19 1.42 -1.65; O 2.68 -0.52 1.47; In -2.85 -0.57 -1.43; O -1.54 2.57 1.34; Ga -2.63 2.04 0.05; O -1.45 -1.88 -2.46", "imaginary_wavenumber_cm⁻¹": 169}, "end": {"it_is": "an oxide ion", "its_anions": [{"atom": "O", "its_metals_(and_how_many_O_each_has)": "Ga at 1.91 Å (5 O), Ga at 1.95 Å (5 O), Ga at 1.97 Å (5 O)", "Bader_charge_e": -1.33}]}, "end_over_the_start_eV": {"r²SCAN": 0.79, "HSE06": 0.75, "DD-PBE0": 0.74, "HISS": 0.74, "HSE06, relaxed": 0.74}, "barrier_eV": {"r²SCAN": 0.99, "HSE06": 1.03, "DD-PBE0": 1.05, "HISS": 1.12, "HSE06, relaxed": 1.03}, "barrier's_range_across_methods": {"eV": 0.14, "percent_of_their_mean": 13}, "zero-point_change_eV": -0.05, "rates": {"100 °C": {"prefactor_THz": 26.0, "log10_of_the_rate_per_second": {"r²SCAN": 0.1, "HSE06": -0.5, "DD-PBE0": -0.7, "HISS": -1.8, "HSE06, relaxed": -0.5}, "range_in_decades": 1.9}, "250 °C": {"prefactor_THz": 22.0, "log10_of_the_rate_per_second": {"r²SCAN": 3.8, "HSE06": 3.4, "DD-PBE0": 3.3, "HISS": 2.5, "HSE06, relaxed": 3.4}, "range_in_decades": 1.3}, "400 °C": {"prefactor_THz": 20.0, "log10_of_the_rate_per_second": {"r²SCAN": 5.9, "HSE06": 5.6, "DD-PBE0": 5.5, "HISS": 4.9, "HSE06, relaxed": 5.6}, "range_in_decades": 1.0}}}, {"hop": "the spare oxide ion moves on", "the_spare's_place_moves,_whichever_O_takes_it,_by_Å": 5.52, "saddles_on_the_way": 2, "film's_change": {"furthest_move": "O by 1.95 Å", "move_over_0.5_Å": "3 O and 2 In", "bonds_broken": "2 In–O and 2 Ga–O", "bonds_made": "3 In–O and 1 Ga–O"}, "saddle": {"its_unstable_mode_moves_most": "O", "moving_O's_metals": "Ga at 1.75 Å (4 O), In at 2.01 Å (6 O)", "atoms_within_3.5_Å_of_the_moving_O_xyz": "O 0.00 0.00 0.00; Ga -1.27 0.16 -1.19; In 1.91 0.39 0.51; O 0.94 -1.31 1.88; Ga 0.23 -2.59 0.73; In -0.46 0.31 2.72; O 1.11 1.53 2.11; O -2.15 -0.63 1.79; O -2.43 -1.28 -1.04; O -0.72 -0.54 -2.85; O 2.83 0.15 -1.48; O -2.38 1.59 -1.44; O -0.57 -3.25 -0.85", "imaginary_wavenumber_cm⁻¹": 110}, "end": {"it_is": "an oxide ion", "its_anions": [{"atom": "O", "its_metals_(and_how_many_O_each_has)": "Ga at 2.01 Å (5 O), In at 2.15 Å (5 O), In at 2.20 Å (6 O), In at 2.53 Å (7 O)", "Bader_charge_e": -1.3}]}, "end_over_the_start_eV": {"r²SCAN": 0.97, "HSE06": 1.0, "DD-PBE0": 1.0, "HISS": 1.04, "HSE06, relaxed": 1.0}, "barrier_eV": {"r²SCAN": 1.14, "HSE06": 1.18, "DD-PBE0": 1.19, "HISS": 1.26, "HSE06, relaxed": 1.19}, "barrier's_range_across_methods": {"eV": 0.11, "percent_of_their_mean": 10}, "zero-point_change_eV": -0.01, "rates": {"100 °C": {"prefactor_THz": 1.9, "log10_of_the_rate_per_second": {"r²SCAN": -3.2, "HSE06": -3.7, "DD-PBE0": -3.8, "HISS": -4.7, "HSE06, relaxed": -3.7}, "range_in_decades": 1.5}, "250 °C": {"prefactor_THz": 1.8, "log10_of_the_rate_per_second": {"r²SCAN": 1.2, "HSE06": 0.9, "DD-PBE0": 0.8, "HISS": 0.1, "HSE06, relaxed": 0.8}, "range_in_decades": 1.1}, "400 °C": {"prefactor_THz": 1.8, "log10_of_the_rate_per_second": {"r²SCAN": 3.7, "HSE06": 3.4, "DD-PBE0": 3.3, "HISS": 2.8, "HSE06, relaxed": 3.4}, "range_in_decades": 0.9}}}], "barriers_of_the_other_hops_that_were_found,_in_r²SCAN_at_the_lower_cutoff_eV": [1.36, 1.58, 2.35]}, {"charge": "0", "start": {"it_is": "a peroxide ion", "bonds": ["O–O at 1.498 Å"], "its_anions": [{"atom": "O", "its_metals_(and_how_many_O_each_has)": "Ga at 1.83 Å (4 O), In at 2.26 Å (6 O)", "Bader_charge_e": -0.72}, {"atom": "O", "its_metals_(and_how_many_O_each_has)": "In at 2.14 Å (6 O), In at 2.45 Å (6 O)", "Bader_charge_e": -0.67}]}, "other_charges'_lowest_forms,_with_electrons_at_the_conduction_edge": {"−1": {"away_Å": 2.4, "over_this_start,_with_that_move_but_no_barrier_eV": {"r²SCAN": -1.01, "HSE06": -0.86, "DD-PBE0": -1.28, "HISS": -1.1, "HSE06, relaxed": -0.89}}, "−2": {"away_Å": 2.5, "over_this_start,_with_that_move_but_no_barrier_eV": {"r²SCAN": -2.15, "HSE06": -2.38, "DD-PBE0": -3.24, "HISS": -3.05, "HSE06, relaxed": -2.41}}}, "search": "36 relaxations at neighbouring places, 10 NEBs and 14 saddles, some of which may be the same", "hops": [{"hop": "the O–O bond passes to another pair of O", "saddles_on_the_way": 1, "film's_change": {"furthest_move": "O by 1.83 Å", "move_over_0.5_Å": "3 O", "bonds_broken": "2 In–O", "bonds_made": "2 In–O and 1 Ga–O"}, "saddle": {"its_unstable_mode_moves_most": "O", "bonds": ["O–O at 2.043 Å", "O–O at 1.996 Å"], "its_anions": [{"atom": "O", "its_metals_(and_how_many_O_each_has)": "Ga at 1.80 Å (4 O), In at 2.24 Å (6 O), In at 2.37 Å (6 O)", "Bader_charge_e": -1.05}, {"atom": "O", "its_metals_(and_how_many_O_each_has)": "In at 2.10 Å (5 O), In at 2.28 Å (6 O), In at 2.30 Å (6 O)", "Bader_charge_e": -1.05}, {"atom": "O", "its_metals_(and_how_many_O_each_has)": "In at 2.10 Å (6 O), In at 2.19 Å (6 O)", "Bader_charge_e": -0.61}], "moving_O's_metals": "In at 2.10 Å (6 O), In at 2.19 Å (6 O)", "atoms_within_3.5_Å_of_the_moving_O_xyz": "O 0.00 0.00 0.00; O -0.84 0.25 1.80; O 1.14 -0.83 -1.48; In 1.05 -1.66 0.74; In -2.00 -0.89 0.17; O -0.81 -2.58 0.63; O -2.69 0.86 -0.75; O 2.81 -0.56 0.64; In 0.14 2.05 2.27; O 1.50 2.30 -1.43; Ga 0.06 -1.54 -2.74; O -1.21 -0.30 -3.14; O 2.12 2.22 1.61", "imaginary_wavenumber_cm⁻¹": 370}, "end": {"it_is": "a peroxide ion", "bonds": ["O–O at 1.502 Å"], "its_anions": [{"atom": "O", "its_metals_(and_how_many_O_each_has)": "In at 2.14 Å (6 O), In at 2.27 Å (6 O)", "Bader_charge_e": -0.71}, {"atom": "O", "its_metals_(and_how_many_O_each_has)": "In at 2.18 Å (5 O), In at 2.19 Å (6 O), In at 2.58 Å (6 O)", "Bader_charge_e": -0.68}]}, "end_over_the_start_eV": {"r²SCAN": 0.04, "HSE06": 0.06, "DD-PBE0": 0.06, "HISS": 0.1, "HSE06, relaxed": 0.05}, "barrier_eV": {"r²SCAN": 1.24, "HSE06": 1.64, "DD-PBE0": 1.72, "HISS": 1.97, "HSE06, relaxed": 1.64}, "barrier's_range_across_methods": {"eV": 0.73, "percent_of_their_mean": 44}, "zero-point_change_eV": -0.04, "rates": {"100 °C": {"prefactor_THz": 11.0, "log10_of_the_rate_per_second": {"r²SCAN": -3.7, "HSE06": -9.1, "DD-PBE0": -10.2, "HISS": -13.6, "HSE06, relaxed": -9.1}, "range_in_decades": 9.8}, "250 °C": {"prefactor_THz": 8.9, "log10_of_the_rate_per_second": {"r²SCAN": 1.0, "HSE06": -2.8, "DD-PBE0": -3.6, "HISS": -6.0, "HSE06, relaxed": -2.8}, "range_in_decades": 7.0}, "400 °C": {"prefactor_THz": 8.2, "log10_of_the_rate_per_second": {"r²SCAN": 3.6, "HSE06": 0.6, "DD-PBE0": 0.0, "HISS": -1.8, "HSE06, relaxed": 0.7}, "range_in_decades": 5.5}}}], "barriers_of_the_other_hops_that_were_found,_in_r²SCAN_at_the_lower_cutoff_eV": [1.29, 1.39, 1.45], "notes": ["In r²SCAN, HSE06, DD-PBE0, HISS and relaxed HSE06, another charge's lowest form lies under the top of every hop that was found, so it may sooner change its charge in a film that has free electrons. Doing so in place may take more."]}], "note_on_the_runs": "A run of rough relaxations has up to four, with the time of all and the steps of the longest.", "run_times": ["rough r²SCAN relaxations of a search, in our DFT code, 21 runs (181 atoms): 369 to 2,294 s each on 4 vCPUs (AMD EPYC, Intel Xeon).", "rough r²SCAN bands, with their saddles and descents, in our DFT code, 51 runs (181 atoms): 229 to 4,811 s each on 4 vCPUs (AMD EPYC, AMD EPYC 9755, Intel Xeon).", "r²SCAN saddle search and single point, in our DFT code, 5 runs (181 atoms): 297 to 760 s each on 8 vCPUs (AMD EPYC, Intel Xeon).", "single points in HSE06, DD-PBE0, HISS, with the search for lower states, in our DFT code, 10 runs (181 atoms): 39 to 64 s each on one H100.", "HSE06 saddle search and single point, in our DFT code, 5 runs (181 atoms): 30 to 37 s each on one H100.", "r²SCAN relaxation and single point, in our DFT code, 5 runs (181 atoms): 178 to 611 s each on 8 vCPUs (AMD EPYC, AMD EPYC 9755, Intel Xeon).", "HSE06 relaxation and single point, in our DFT code, 5 runs (181 atoms): 22 to 34 s each on one H100.", "the whole cell's rough r²SCAN force constants, by finite differences, in our DFT code, 8 runs (181 atoms): 198 to 254 s each on one H100."]}